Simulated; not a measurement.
{"material": "Fm-3m Co(100) on P-4m2 AlInP₂(001) [zincblende (100)]", "family": "metals on semiconductors and insulators", "design": {"substrate": "AlInP2", "film": "Co Fm-3m", "fit": 1}, "method": "One abrupt interface between two stoichiometric slabs in vacuum, at 0 K, with the film strained to the substrate. Indices are on the axes of each space group's standard setting. Each crystal was relaxed beforehand in r²SCAN+rVV10 in VASP. The learned potential PET-MAD ranked its faces and endings, and with D3 chose the arrangement, and but for magnetic metals and some other magnets set the film's thinning and inner displacements and each slab's far face, which DFT holds as they are. r²SCAN+rVV10 in our DFT code (PAW, 480 eV, dipole correction) relaxed up to 6 Å on each side of the interface, and the same atoms of each slab alone, for up to three pairs of endings. The values are those of the pair with the highest work of separation less the cost of its two cuts, which is the potential's less what the bare slabs gain in DFT. Band edges are those of the unstrained bulk crystals in HSE06, plus any spin–orbit shift from r²SCAN in VASP, lined up by the atoms' potentials in each slab's middle, and followed to the interface along any field there.", "check_against_measurements": {"summary": "The barriers were compared with published measurements on 249 pairs, whatever face was measured and with a pair's two barriers related by its measured gap, and were 0.45 eV off for electrons and 0.53 for holes (root mean square), with the largest misses on wide gaps. Their differences between two substrates under one metal beat predicting none, though for electrons only narrowly without the gaps of over 5 eV, but those between two metals on one substrate didn't: they were 0.44 eV off against 0.38, though 70% of those measured at 0.2 eV or more had the right sign. The works were compared with those of 62 pairs, mostly from liquid drops on ceramics or glass and then raised by 28% (the median by which the solid metals' calculated surface energies exceed their liquids' measured surface tensions), and were 0.76 J/m² too high on average, most of all on nitrides, SiC and diamond, and their differences were worse than predicting none (1.04 against 0.54 J/m²). The dipole is unchecked. Where two metals' barriers were calculated to differ by 0.65 eV or more, the measured difference was typically a third of that, so a ranking of metals is the calculation's, and may not hold in real contacts. The 25 electron barriers that were calculated at 0.6 eV or less, with 1.5 eV or more for holes, were 0.5 eV too low on average. About a fifth of the library was added after this comparison: most of its magnets, ordered alloys and semimetals, every crystal of over 24 atoms, and those with Pr, Nd or a noble gas. Eleven electron barriers with those metals, seven of them Cr's, were then 0.77 eV off, or 0.43 without Cr on BN, which was 2.2 eV too low. Three more were stopped unfinished.", "properties": {"electron barrier": {"bar": "missed, with an error in a change of substrate of 0.63 eV, against a bar of 0.40 and 1.31 for predicting no change", "least_change_taken_as_resolved": "0.65 eV"}, "hole barrier": {"bar": "missed, with an error in a change of substrate of 0.80 eV, against a bar of 0.40 and 1.71 for predicting no change", "least_change_taken_as_resolved": "0.8 eV"}}, "failed": {"a barrier's change between two metals on one substrate": "an error of 0.44 eV, against a bar of 0.40 and 0.38 for predicting no change", "work of separation": "an error in a change of 1.04 J/m², against a bar of 0.45 and 0.54 for predicting no change"}}, "warnings": ["Under this face, AlInP₂'s ordered cell has planes with unlike shares of In and Al, where a random alloy's are alike. So its bare levels and the values belong to this ordering and ending, and needn't be the alloy's.", "AlInP₂ is a small ordered cell, which stands for a crystal whose mixed atoms are usually disordered. Its gap and band edges may differ from a random one's by a few tenths of an eV.", "Nothing tests how far the two crystals would react in time, or whether this interface could be grown. Other faces, endings or oxygen contents can give very different values."], "caution": "Some of these results are doubtful; see the notes after them.", "substrate": {"formula": "AlInP2", "space_group": "P-4m2", "lattice_lengths_A": [4.0, 4.0, 5.688], "face": "(001)", "cells_in_the_ending": 2, "outer_planes_before_relaxing": "In, P₂ at 1.5 Å, Al₂ at 2.8 Å", "on_the_relaxed_bare_face": "each element's outermost atom lies at a depth of 0.0 Å for In, 0.3 Å for P and 1.7 Å for Al", "hse06_gap_eV": 2.19, "r2scan_rvv10_gap_without_spin_orbit_coupling_eV": 1.84, "spin_orbit_coupling_included": true, "bare_ionisation_energy_eV": 5.24, "bare_electron_affinity_eV": 3.06}, "film": {"formula": "Co", "space_group": "Fm-3m", "lattice_lengths_A": [3.502, 3.502, 3.502], "face": "(100)", "cells_in_the_ending": 1, "outer_planes_before_relaxing": "Co, Co at 1.8 Å", "note": "The lattice lengths are the unstrained crystal's, and the bare levels the strained film's.", "bare_work_function_eV": 4.42}, "fit": "5 cells of Co(100) on 2 of AlInP₂(001), with [031] along [110], in 32.0 Å² and 67 atoms; the film is strained by +2.1% and +2.1% in the plane and −2.4% along its normal", "values": {"electron_barrier_eV": 0.89, "hole_barrier_eV": 1.3, "work_of_separation_J_per_m2": 2.37, "shortest_distance_across_A": 2.18, "interface_dipole_eV": 0.48}, "standard_errors": {}, "definitions": {"electron_barrier_eV": "The substrate's conduction edge less the Fermi level.", "hole_barrier_eV": "The Fermi level less the substrate's valence edge.", "work_of_separation_J_per_m2": "The energy to part the interface into two relaxed slabs, with the film still strained.", "shortest_distance_across_A": "The shortest distance between an atom of the substrate and one of the film.", "interface_dipole_eV": "How far joining raises the film's levels against the substrate's, from where a common vacuum level puts them."}, "search": ["the learned potential PET-MAD, with D3's dispersion, relaxed 32 placings, and has a work of separation of 3.62 J/m² for this one", "AlInP₂(001) is made neutral by a partly filled outer plane, and ends, before relaxing and in 2 cells of its face, in In, P₂ at 1.5 Å, Al₂ at 2.8 Å", "AlInP₂'s indices are on its ordered cell's axes, and its (001) is the (100) face of its parent zincblende", "the potential has no spin, and was given Ni in place of Co", "in the search, ferromagnetic Co kept its bulk's structure throughout"], "other_endings": [], "bonding": "shortest distance across 2.18 Å (Co–P, the film's atom first); contacts within 1.17 times their covalent radii and 0.7 Å of both atoms' shortest: Co–P 25.0 per nm² at 2.18–2.36 Å, Co–Al 12.5 per nm² at 2.39–2.75 Å, Co–In 9.4 per nm² at 2.59–2.72 Å", "structure": {"cell_A": [[4.0, 4.0, 0.0], [-4.0, 4.0, 0.0], [0.0, 0.0, 44.8]], "symbols": "In P P Al Al P P In In P P Al Al P P In In P P Al Al P P In In P P Al Al P P In Co Co Co Co Co Co Co Co Co Co Co Co Co Co Co Co Co Co Co Co Co Co Co Co Co Co Co Co Co Co Co Co Co Co Co", "substrate_atoms": 32, "positions_from_the_learned_potential_A": [[-0.0, 0.01, 6.52], [-0.0, 5.65, 6.83], [-0.0, 2.36, 6.83], [2.0, 2.0, 8.19], [2.0, 6.0, 8.19], [2.02, 4.0, 9.51], [-2.02, 4.0, 9.51], [0.0, 0.0, 11.05], [0.0, 4.0, 11.05], [-0.0, 6.0, 12.6], [0.0, 2.0, 12.6], [2.0, 2.0, 13.89], [2.0, 6.0, 13.89], [2.0, 4.0, 15.19], [-2.0, 4.0, 15.19], [0.0, 0.0, 16.74], [0.0, 4.0, 16.74], [-0.0, 6.0, 18.29], [0.0, 2.0, 18.29], [2.0, 2.0, 19.58], [2.0, 6.0, 19.58], [2.0, 4.0, 20.88], [-2.0, 4.0, 20.88], [0.02, 7.87, 22.47], [-0.02, 4.01, 22.37], [0.06, 5.88, 24.1], [0.11, 2.01, 23.81], [-0.75, 5.82, 26.35], [2.2, 5.78, 25.1], [3.66, 4.34, 26.72], [-1.81, 3.51, 26.74], [0.84, 3.07, 26.0], [-0.21, 4.31, 38.28], [0.59, 2.71, 36.57], [-0.21, 4.31, 34.86], [0.59, 2.71, 33.15], [-0.21, 4.31, 31.44], [0.59, 2.71, 29.73], [-0.21, 4.31, 28.02], [2.19, 3.51, 38.28], [-1.01, 5.91, 36.57], [2.19, 3.51, 34.86], [-1.01, 5.91, 33.15], [2.19, 3.51, 31.44], [-1.01, 5.91, 29.73], [2.19, 3.51, 28.02], [-1.01, 1.91, 38.28], [-0.21, 0.31, 36.57], [-1.01, 1.91, 34.86], [-0.21, 0.31, 33.15], [-1.01, 1.91, 31.44], [-0.21, 0.31, 29.73], [-1.01, 1.91, 28.02], [-2.61, 5.11, 38.28], [-1.81, 3.51, 36.57], [-2.61, 5.11, 34.86], [-1.81, 3.51, 33.15], [-2.61, 5.11, 31.44], [-1.81, 3.51, 29.73], [-2.61, 5.11, 28.02], [0.59, 6.71, 38.28], [1.39, 5.11, 36.57], [0.59, 6.71, 34.86], [1.39, 5.11, 33.15], [0.59, 6.71, 31.44], [1.39, 5.11, 29.73], [0.59, 6.71, 28.02]], "relaxed_positions_A": [[-0.0, 0.01, 6.52], [-0.0, 5.65, 6.83], [-0.0, 2.36, 6.83], [2.0, 2.0, 8.19], [2.0, 6.0, 8.19], [2.02, 4.0, 9.51], [-2.02, 4.0, 9.51], [0.0, 0.0, 11.05], [0.0, 4.0, 11.05], [0.0, 6.0, 12.6], [0.0, 2.0, 12.6], [2.0, 2.0, 13.89], [2.0, 6.0, 13.89], [2.0, 4.0, 15.19], [-2.0, 4.0, 15.19], [0.0, 0.0, 16.74], [0.0, 4.0, 16.74], [0.0, 6.0, 18.29], [0.0, 2.0, 18.29], [2.0, 2.0, 19.58], [2.0, 6.0, 19.58], [2.0, 4.0, 20.88], [-2.0, 4.0, 20.88], [0.02, 7.88, 22.46], [-0.02, 4.0, 22.39], [0.06, 5.89, 24.08], [0.14, 2.0, 23.83], [-0.74, 5.8, 26.34], [2.2, 5.8, 25.06], [3.55, 4.34, 26.7], [-1.79, 3.46, 26.74], [0.87, 3.09, 26.03], [-0.21, 4.31, 38.24], [0.59, 2.71, 36.53], [-0.21, 4.31, 34.82], [0.59, 2.71, 33.11], [-0.21, 4.3, 31.43], [0.57, 2.67, 29.74], [-0.17, 4.3, 28.12], [2.19, 3.51, 38.24], [-1.01, 5.91, 36.53], [2.19, 3.51, 34.82], [-1.01, 5.91, 33.11], [2.19, 3.51, 31.42], [-1.02, 5.88, 29.71], [2.19, 3.5, 28.22], [-1.01, 1.91, 38.24], [-0.21, 0.31, 36.53], [-1.01, 1.91, 34.82], [-0.21, 0.31, 33.11], [-1.02, 1.92, 31.43], [-0.17, 0.32, 29.75], [-1.03, 1.91, 28.15], [-2.61, 5.11, 38.24], [-1.81, 3.51, 36.53], [-2.61, 5.11, 34.82], [-1.81, 3.51, 33.11], [-2.6, 5.12, 31.44], [-1.83, 3.57, 29.73], [-2.64, 5.13, 27.85], [0.59, 6.71, 38.24], [1.39, 5.11, 36.53], [0.59, 6.71, 34.82], [1.39, 5.11, 33.11], [0.58, 6.71, 31.43], [1.39, 5.13, 29.73], [0.58, 6.74, 28.09]], "largest_force_eV_per_A": 0.079}, "notes_on_the_results": {"known_limit": "Against measurements of liquid metals on crystals with a gap, this method's works of separation did worse than predicting no change. They are those of ideal, clean faces, and can be many times the measured ones, above all on diamond, SiC and nitrides. ", "warnings": ["AlInP₂'s bare levels, and so the dipole, are those of its partly filled plane, and may be far from a real surface's. So may the line-up, where the crystals hardly bond.", "The joined cell has rearranged, moving an atom of In in AlInP₂ by 2.4 Å, and another search could end elsewhere."]}, "run_times": ["structure search with the learned potential PET-MAD and D3 (67 atoms): 162 s on 16 vCPUs (AMD EPYC).", "r²SCAN+rVV10 potentials and edges of a bulk crystal in our DFT code (4 atoms): 5 s on 16 vCPUs (AMD EPYC).", "HSE06 band edges of a bulk crystal in our DFT code (4 atoms): 7 s on 16 vCPUs (AMD EPYC).", "r²SCAN+rVV10 relaxation of a slab in our DFT code, 3 runs (32 to 67 atoms): 39 to 414 s each on 16 vCPUs (AMD EPYC).", "r²SCAN+rVV10 single point of a slab in our DFT code, 3 runs (32 to 67 atoms): 53 to 288 s each on 16 vCPUs (AMD EPYC, Intel Xeon)."]}